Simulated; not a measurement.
{"property": "wetting of a surface by a metal: the energies of its first pseudomorphic layers", "metal": "Hf", "substrate": "monolayer WSe₂", "series": ["Whole layers on monolayer WSe₂, by the metal", "Whole layers of Hf, by the substrate"], "slab": "It's one free-standing layer. Its cell has 3 atoms.", "method": "Plane-wave PAW DFT, with a dipole correction, a 15×15 k-mesh and 0.15 eV of Gaussian smearing, from which the energies are extrapolated to none. r²SCAN+rVV10 (cutoff 450 eV) chose the structures. PBEsol (420 eV) and rev-vdW-DF2 (420 eV) relaxed those again wherever they give a value, with no wider search. Each of these has its own lattice constant. In the DFT code each final energy had a search for lower electronic states with collinear spins, which doesn't try every magnetic order. There is no spin–orbit, zero-point or thermal term, and no vibrations were calculated. The free atom is in each method's lowest state, which needn't be the real atom's.", "search": "Each layer has one atom in the face's smallest cell. It was relaxed from several symmetric places on each of the lowest stacks so far. Each method then relaxed the best again from a shifted start with no symmetry, while the other places may be saddles. Structures in which the metal tears the sheet weren't searched for, and can lie lower. The face's smallest cell allows nothing with a longer period, such as a slightly denser or looser layer, a dislocation, a ripple, or an alloy or antiferromagnetic order within a layer, any of which could lie lower. The clean face is unreconstructed too, which favours wetting where the real one reconstructs.", "definitions": "A layer's energy is the best stack's with it less the best without it, for each atom, over the unstrained bulk metal. If the first is negative, a whole layer is lower than large islands on this bare surface, so the metal wets it in equilibrium. If it's positive, this pseudomorphic layer alone doesn't wet.", "known_errors": "This method missed our own mark against measurements. In r²SCAN+rVV10 the first layer's sign gave the observed growth in 29 of 35 pairs, and wrongly said 'wets' in 1 and 'does not wet' in 5, while guessing that metals alone are wetted gets 29. Most of the latter misses are cobalt's. Real growth needn't be in equilibrium, and no nitride or carbide was among those pairs. On twelve of their own faces, metals' layers, which should be zero, were within 0.04 eV of it (about 1% of their cohesive energies). The smallest cell can hold a layer that isn't stable. ", "layers'_energies_over_the_bulk_metal_eV": {"layer 1": {"r²SCAN+rVV10": 1.75, "PBEsol": 1.68, "rev-vdW-DF2": 1.73}, "layer 2": {"r²SCAN+rVV10": -0.35, "PBEsol": -0.4, "rev-vdW-DF2": -0.42}, "layer 3": {"r²SCAN+rVV10": 0.18, "PBEsol": 0.12, "rev-vdW-DF2": 0.14}}, "agreement_on_the_sign": {"layer 1": "all 3 methods agree", "layer 2": "all 3 methods agree", "layer 3": "all 3 methods agree"}, "first_layer's_change_of_the_surface_energy_J_per_m2": {"r²SCAN+rVV10": 2.97, "PBEsol": 2.91, "rev-vdW-DF2": 2.94}, "first_layer's_binding_against_free_atoms_eV": {"r²SCAN+rVV10": 4.94, "PBEsol": 5.38, "rev-vdW-DF2": 4.75}, "free_atom's_unpaired_electrons": {"r²SCAN+rVV10": 2.0, "PBEsol": 2.0, "rev-vdW-DF2": 2.0}, "bulk_metal_cohesive_energy_eV": {"r²SCAN+rVV10": 6.69, "PBEsol": 7.06, "rev-vdW-DF2": 6.48}, "in_r²SCAN+rVV10": {"surface_cell_ang": [[3.299, 0.0], [1.65, 2.857]], "bulk_metal": "hcp, with a = 3.186 Å and c = 5.025 Å", "principal_strains_of_the_layers_percent": {"against its own hcp (0001)": [3.6, 3.6]}, "clean_slab": {"highest_filled_and_lowest_empty_level_on_the_mesh_from_the_vacuum_eV": [-5.35, -3.64]}, "with 1 layer": {"neighbours_beneath_from_the_first_layer_up": ["3 Se at 2.64 Å, and straight above W at a depth of 3.63 Å"], "top_layer's_other_places_over_this_one_eV": {"1 Se at 2.69 Å, and straight above Se at a depth of 2.69 Å": 0.22}, "bader_charges_from_the_first_layer_up_e": [0.68], "Hirshfeld_moments_from_the_first_layer_up_muB": [0.64], "top_layer's_d_band_centre_within_-10_to_8_eV_of_the_Fermi_level_eV": 1.32, "work_function_eV": 4.25, "atoms_ang": ["Se 1.650 1.429 1.979", "W 0.000 0.476 3.619", "Se 1.650 1.429 5.417", "Hf 4.949 3.334 7.249"]}, "with 2 layers": {"neighbours_beneath_from_the_first_layer_up": ["3 Se at 2.80 Å, and straight above W at a depth of 3.81 Å", "3 Hf at 3.00 Å, and straight above Se at a depth of 4.38 Å"], "bader_charges_from_the_first_layer_up_e": [0.48, 0.05], "Hirshfeld_moments_from_the_first_layer_up_muB": [-0.01, 0.96], "top_layer's_d_band_centre_within_-10_to_8_eV_of_the_Fermi_level_eV": 1.64, "work_function_eV": 4.08, "atoms_ang": ["Se 1.650 1.429 1.925", "W 0.000 0.476 3.585", "Se 1.650 1.429 5.336", "Hf 4.949 3.334 7.392", "Hf 6.599 4.286 9.714"]}, "with 3 layers": {"neighbours_beneath_from_the_first_layer_up": ["1 Se at 2.75 Å and 2 Se at 2.76 Å, and straight above W at a depth of 3.76 Å", "3 Hf at 3.11 Å, and straight above Se at a depth of 4.45 Å", "3 Hf at 3.03 Å, and straight above Hf at a depth of 4.81 Å"], "Hirshfeld_moments_from_the_first_layer_up_muB": [-0.01, -0.04, 0.82], "top_layer's_d_band_centre_within_-10_to_8_eV_of_the_Fermi_level_eV": 1.72, "work_function_eV": 4.29, "atoms_ang": ["Se 1.650 1.429 1.918", "W 0.000 0.476 3.574", "Se 1.650 1.429 5.342", "Hf 4.949 3.333 7.333", "Hf 6.599 4.286 9.793", "Hf 9.898 6.191 12.147"]}}, "run_times": ["r²SCAN+rVV10 scan of a sheet's lattice constant in the DFT code (3 atoms): 15 s on 8 vCPUs (AMD EPYC).", "r²SCAN+rVV10 relaxation of a clean slab (3 atoms): 20 s on 16 vCPUs (AMD EPYC).", "r²SCAN+rVV10 relaxation of whole layers, with the search for lower states, in the DFT code, 21 runs (4 to 6 atoms): 131 to 693 s each on 8 vCPUs (AMD EPYC, Intel Xeon).", "r²SCAN+rVV10 relaxation of whole layers from a shifted start, with no symmetry, in the DFT code, 3 runs (4 to 6 atoms): 62 to 102 s each on 8 vCPUs (AMD EPYC).", "PBEsol scan of a sheet's lattice constant in the DFT code (3 atoms): 18 s on 8 vCPUs (AMD EPYC).", "PBEsol relaxation of a clean slab (3 atoms): 4 s on 16 vCPUs (AMD EPYC).", "PBEsol relaxation of whole layers, with the search for lower states, in the DFT code, 3 runs (4 to 6 atoms): 73 to 86 s each on 8 vCPUs (AMD EPYC).", "PBEsol relaxation of whole layers from a shifted start, with no symmetry, in the DFT code, 3 runs (4 to 6 atoms): 31 to 47 s each on 8 vCPUs (AMD EPYC).", "rev-vdW-DF2 scan of a sheet's lattice constant in the DFT code (3 atoms): 22 s on 8 vCPUs (AMD EPYC).", "rev-vdW-DF2 relaxation of a clean slab (3 atoms): 6 s on 16 vCPUs (AMD EPYC).", "rev-vdW-DF2 relaxation of whole layers, with the search for lower states, in the DFT code, 3 runs (4 to 6 atoms): 49 to 163 s each on 8 vCPUs (AMD EPYC).", "rev-vdW-DF2 relaxation of whole layers from a shifted start, with no symmetry, in the DFT code, 3 runs (4 to 6 atoms): 31 to 51 s each on 8 vCPUs (AMD EPYC).", "r²SCAN+rVV10 single point of a clean slab, with the search for lower states, in the DFT code (3 atoms): 19 s on 16 vCPUs (AMD EPYC).", "r²SCAN+rVV10 states of a free atom in the DFT code (1 atoms): 61 s on 8 vCPUs (AMD EPYC).", "r²SCAN+rVV10 relaxation of a bulk metal in the DFT code (2 atoms): 16 s on 8 vCPUs (AMD EPYC).", "PBEsol single point of a clean slab, with the search for lower states, in the DFT code (3 atoms): 12 s on 16 vCPUs (AMD EPYC).", "PBEsol states of a free atom in the DFT code (1 atoms): 22 s on 8 vCPUs (AMD EPYC).", "PBEsol relaxation of a bulk metal in the DFT code (2 atoms): 10 s on 8 vCPUs (AMD EPYC).", "rev-vdW-DF2 single point of a clean slab, with the search for lower states, in the DFT code (3 atoms): 13 s on 16 vCPUs (AMD EPYC).", "rev-vdW-DF2 states of a free atom in the DFT code (1 atoms): 70 s on 8 vCPUs (Intel Xeon).", "rev-vdW-DF2 relaxation of a bulk metal in the DFT code (2 atoms): 12 s on 8 vCPUs (AMD EPYC)."]}